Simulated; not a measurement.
{"material": "F-43m AlAs(110) on I4/mmm Ca₄Bi₂O(001)", "family": "junctions of semiconductors and insulators", "design": {"substrate": "Ca4Bi2O", "film": "AlAs", "fit": 1}, "method": "One abrupt interface between two stoichiometric slabs in vacuum, at 0 K, with the film strained to the substrate. Indices are on the axes of each space group's standard setting. Each crystal was relaxed beforehand in r²SCAN+rVV10 in VASP. The learned potential PET-MAD ranked its faces and endings, and with D3 chose the arrangement, and but for magnetic metals and some other magnets set the film's thinning and inner displacements and each slab's far face, which DFT holds as they are. r²SCAN+rVV10 in our DFT code (PAW, 480 eV, dipole correction) relaxed up to 6 Å on each side of the interface, and the same atoms of each slab alone, for up to three pairs of endings. The values are those of the pair with the highest work of separation less the cost of its two cuts, which is the potential's less what the bare slabs gain in DFT. Band edges are those of the unstrained bulk crystals in HSE06, plus any spin–orbit shift from r²SCAN in VASP, lined up by the atoms' potentials in each slab's middle, and followed to the interface along any field there.", "check_against_measurements": {"summary": "The valence offsets were compared with published measurements on 103 pairs, whatever face was measured, and the conduction offsets on 40, many of them derived from measured gaps. They were 0.91 and 0.93 eV off (root mean square). Half of the valence offsets were within 0.38 eV, but 19 missed by over 1 eV, and the worst by 3.9 eV. Sorted afterwards, those with a face that is said to be made neutral by a partly filled plane, or with a warning of a field, did no better than predicting no change, and those with a gap of over 6 eV were about 1.2 eV off. The work and the dipole are unchecked. About a fifth of the library was added after this comparison: most of its magnets, ordered alloys and semimetals, every crystal of over 24 atoms, and those with Pr, Nd or a noble gas.", "properties": {"valence offset": {"bar": "missed, with a mean error in a change of 0.92 eV, against a bar of 0.35 and 1.76 for predicting no change", "least_change_taken_as_resolved": "0.95 eV"}, "conduction offset": {"bar": "missed, with a mean error in a change of 0.70 eV, against a bar of 0.35 and 1.42 for predicting no change", "least_change_taken_as_resolved": "0.95 eV"}}}, "known_limit": "Our DFT code often warns that a k-mesh, which is shifted off Γ, lacks the crystal's symmetry. For 107 bulk crystals with that warning, the HSE06 gaps were within 0.1 eV of VASP's. Its effect on the slabs is untested.", "warnings": ["Nothing tests how far the two crystals would react in time, or whether this interface could be grown. Other faces, endings or oxygen contents can give very different values."], "caution": "Some of these results are doubtful; see the notes after them.", "substrate": {"formula": "Ca4Bi2O", "space_group": "I4/mmm", "lattice_lengths_A": [4.722, 4.722, 16.466], "face": "(001)", "cells_in_the_ending": 1, "outer_planes_before_relaxing": "Ca, Bi at 0.4 Å, Ca₂O at 2.7 Å", "on_the_relaxed_bare_face": "each element's outermost atom lies at a depth of 0.0 Å for Ca, 0.2 Å for Bi and 2.5 Å for O", "hse06_gap_eV": 0.92, "r2scan_rvv10_gap_without_spin_orbit_coupling_eV": 1.15, "spin_orbit_coupling_included": true, "bare_ionisation_energy_eV": 3.53, "bare_electron_affinity_eV": 2.61}, "film": {"formula": "AlAs", "space_group": "F-43m", "lattice_lengths_A": [5.667, 5.667, 5.667], "face": "(110)", "cells_in_the_ending": 1, "outer_planes_before_relaxing": "AlAs, AlAs at 2.0 Å", "on_the_relaxed_bare_face": "each element's outermost atom lies at a depth of 0.0 Å for As and 0.7 Å for Al", "note": "The lattice lengths are the unstrained crystal's, and the bare levels the strained film's.", "hse06_gap_eV": 1.98, "r2scan_rvv10_gap_without_spin_orbit_coupling_eV": 1.76, "spin_orbit_coupling_included": true, "bare_ionisation_energy_eV": 5.72, "bare_electron_affinity_eV": 3.74}, "fit": "6 cells of AlAs(110) on 6 of Ca₄Bi₂O(001), with [1-1-1] along [010], in 133.8 Å² and 234 atoms; the film is strained by +2.0% and −3.8% in the plane and +0.4% along its normal", "values": {"valence_offset_eV": -1.37, "conduction_offset_eV": -0.32, "work_of_separation_J_per_m2": 0.43, "shortest_distance_across_A": 2.89, "interface_dipole_eV": 0.82, "alignment": "staggered (type II), with the lower conduction edge in AlAs and the higher valence edge in Ca₄Bi₂O"}, "standard_errors": {}, "definitions": {"valence_offset_eV": "The film's valence edge less the substrate's.", "conduction_offset_eV": "The film's conduction edge less the substrate's.", "work_of_separation_J_per_m2": "The energy to part the interface into two relaxed slabs, with the film still strained.", "shortest_distance_across_A": "The shortest distance between an atom of the substrate and one of the film.", "interface_dipole_eV": "How far joining raises the film's levels against the substrate's, from where a common vacuum level puts them."}, "search": ["the learned potential PET-MAD, with D3's dispersion, relaxed 32 placings, and has a work of separation of 0.56 J/m² for this one", "Ca₄Bi₂O ends, before relaxing and in one cell of its face, in Ca, Bi at 0.4 Å, Ca₂O at 2.7 Å", "AlAs ends, before relaxing and in one cell of its face, in AlAs, AlAs at 2.0 Å"], "other_endings": [], "bonding": "shortest distance across 2.89 Å (As–Ca, the film's atom first); contacts within 1.17 times their covalent radii and 0.7 Å of both atoms' shortest: As–Ca 6.7 per nm² at 2.89–3.42 Å, Al–Bi 2.2 per nm² at 2.99–3.14 Å, As–Bi 0.7 per nm² at 3.07 Å, Al–Ca 0.7 per nm² at 3.40 Å", "structure": {"cell_A": [[9.444, 0.0, 0.0], [0.0, 14.165, 0.0], [0.0, 0.0, 53.76]], "symbols": "Ca Bi Ca Ca O Bi Ca Ca Bi Ca Ca O Bi Ca Ca Bi Ca Ca O Bi Ca Ca Bi Ca Ca O Bi Ca Ca Bi Ca Ca O Bi Ca Ca Bi Ca Ca O Bi Ca Ca Bi Ca Ca O Bi Ca Ca Bi Ca Ca O Bi Ca Ca Bi Ca Ca O Bi Ca Ca Bi Ca Ca O Bi Ca Ca Bi Ca Ca O Bi Ca Ca Bi Ca Ca O Bi Ca Ca Bi Ca Ca O Bi Ca Ca Bi Ca Ca O Bi Ca Ca Bi Ca Ca O Bi Ca Ca Bi Ca Ca O Bi Ca Ca Bi Ca Ca O Bi Ca Ca Bi Ca Ca O Bi Ca Al As Al As Al As Al As Al As Al As Al As Al As Al As Al As Al As Al As Al As Al As Al As Al As Al As Al As Al As Al As Al As Al As Al As Al As Al As Al As Al As Al As Al As Al As Al As Al As Al As Al As Al As Al As Al As Al As Al As Al As Al As Al As Al As Al As Al As Al As Al As Al As Al As Al As Al As Al As Al As Al As", "substrate_atoms": 126, "positions_from_the_learned_potential_A": [[9.44, 0.0, 6.65], [2.36, 2.36, 6.8], [2.36, 14.16, 9.18], [9.44, 2.36, 9.18], [9.44, 14.16, 9.11], [2.36, 2.36, 11.5], [0.0, 0.0, 11.87], [2.36, 2.36, 14.73], [0.0, 0.0, 15.1], [0.0, 2.36, 17.41], [2.36, 0.0, 17.41], [2.36, 2.36, 17.41], [0.0, 0.0, 19.73], [2.36, 2.36, 20.1], [0.0, 0.0, 22.96], [2.36, 2.36, 23.33], [2.42, 14.16, 25.61], [0.01, 2.39, 25.62], [9.4, 0.05, 25.72], [2.68, 2.17, 27.87], [4.68, 4.75, 28.04], [9.44, 4.72, 6.65], [2.36, 7.08, 6.8], [2.36, 4.72, 9.18], [9.44, 7.08, 9.18], [9.44, 4.72, 9.11], [2.36, 7.08, 11.5], [0.0, 4.72, 11.87], [2.36, 7.08, 14.73], [0.0, 4.72, 15.1], [0.0, 7.08, 17.41], [2.36, 4.72, 17.41], [2.36, 7.08, 17.41], [0.0, 4.72, 19.73], [2.36, 7.08, 20.1], [0.0, 4.72, 22.96], [2.36, 7.08, 23.33], [2.33, 4.67, 25.59], [0.01, 7.02, 25.66], [0.02, 4.71, 25.34], [2.21, 6.92, 28.1], [4.62, 9.57, 28.18], [9.44, 9.44, 6.65], [2.36, 11.8, 6.8], [2.36, 9.44, 9.18], [9.44, 11.8, 9.18], [9.44, 9.44, 9.11], [2.36, 11.8, 11.5], [0.0, 9.44, 11.87], [2.36, 11.8, 14.73], [0.0, 9.44, 15.1], [0.0, 11.8, 17.41], [2.36, 9.44, 17.41], [2.36, 11.8, 17.41], [0.0, 9.44, 19.73], [2.36, 11.8, 20.1], [0.0, 9.44, 22.96], [2.36, 11.8, 23.33], [2.32, 9.48, 25.61], [0.01, 11.85, 25.6], [9.43, 9.43, 25.65], [2.28, 11.87, 27.86], [4.8, 13.82, 28.95], [4.72, 0.0, 6.65], [7.08, 2.36, 6.8], [7.08, 14.16, 9.18], [4.72, 2.36, 9.18], [4.72, 14.16, 9.11], [7.08, 2.36, 11.5], [4.72, 0.0, 11.87], [7.08, 2.36, 14.73], [4.72, 0.0, 15.1], [4.72, 2.36, 17.41], [7.08, 0.0, 17.41], [7.08, 2.36, 17.41], [4.72, 0.0, 19.73], [7.08, 2.36, 20.1], [4.72, 0.0, 22.96], [7.08, 2.36, 23.33], [7.05, 0.01, 25.65], [4.79, 2.33, 25.56], [4.77, 14.16, 25.33], [7.13, 2.54, 28.13], [0.34, 4.23, 28.99], [4.72, 4.72, 6.65], [7.08, 7.08, 6.8], [7.08, 4.72, 9.18], [4.72, 7.08, 9.18], [4.72, 4.72, 9.11], [7.08, 7.08, 11.5], [4.72, 4.72, 11.87], [7.08, 7.08, 14.73], [4.72, 4.72, 15.1], [4.72, 7.08, 17.41], [7.08, 4.72, 17.41], [7.08, 7.08, 17.41], [4.72, 4.72, 19.73], [7.08, 7.08, 20.1], [4.72, 4.72, 22.96], [7.08, 7.08, 23.33], [7.15, 4.73, 25.63], [4.67, 7.08, 25.6], [4.73, 4.74, 25.61], [7.02, 7.17, 27.97], [0.03, 9.51, 28.15], [4.72, 9.44, 6.65], [7.08, 11.8, 6.8], [7.08, 9.44, 9.18], [4.72, 11.8, 9.18], [4.72, 9.44, 9.11], [7.08, 11.8, 11.5], [4.72, 9.44, 11.87], [7.08, 11.8, 14.73], [4.72, 9.44, 15.1], [4.72, 11.8, 17.41], [7.08, 9.44, 17.41], [7.08, 11.8, 17.41], [4.72, 9.44, 19.73], [7.08, 11.8, 20.1], [4.72, 9.44, 22.96], [7.08, 11.8, 23.33], [7.09, 9.45, 25.59], [4.69, 11.85, 25.61], [4.68, 9.42, 25.75], [7.12, 11.7, 27.9], [0.01, 0.07, 28.26], [0.28, 14.1, 46.41], [4.31, 11.51, 47.11], [3.69, 12.55, 44.97], [1.28, 12.55, 44.85], [0.54, 13.77, 42.84], [4.41, 11.4, 42.88], [3.69, 12.57, 40.85], [1.28, 12.56, 40.85], [0.54, 13.75, 38.84], [4.43, 11.38, 38.84], [3.69, 12.57, 36.83], [1.28, 12.56, 36.83], [0.52, 13.79, 34.91], [4.44, 11.39, 34.81], [3.75, 12.59, 32.8], [1.34, 12.51, 32.97], [0.23, 14.04, 31.57], [4.49, 11.42, 30.76], [0.28, 7.02, 46.41], [4.31, 4.42, 47.11], [3.69, 5.47, 44.97], [1.28, 5.47, 44.85], [0.54, 6.69, 42.84], [4.41, 4.32, 42.88], [3.69, 5.49, 40.85], [1.28, 5.48, 40.85], [0.54, 6.67, 38.84], [4.43, 4.3, 38.84], [3.69, 5.49, 36.83], [1.28, 5.48, 36.83], [0.55, 6.66, 34.83], [4.41, 4.27, 34.85], [3.69, 5.46, 32.87], [1.28, 5.52, 32.75], [0.85, 6.92, 30.74], [4.37, 4.44, 30.81], [3.43, 2.3, 46.41], [7.46, 13.87, 47.11], [6.84, 0.75, 44.97], [4.42, 0.74, 44.85], [3.68, 1.96, 42.84], [7.56, 13.76, 42.88], [6.84, 0.77, 40.85], [4.43, 0.76, 40.85], [3.69, 1.95, 38.84], [7.58, 13.74, 38.84], [6.84, 0.77, 36.83], [4.43, 0.76, 36.83], [3.7, 1.91, 34.78], [7.55, 13.72, 34.8], [6.8, 0.78, 32.83], [4.37, 0.8, 32.61], [3.36, 2.24, 30.77], [7.48, 13.86, 30.74], [3.43, 9.38, 46.41], [7.46, 6.79, 47.11], [6.84, 7.83, 44.97], [4.42, 7.83, 44.85], [3.68, 9.05, 42.84], [7.56, 6.68, 42.88], [6.84, 7.85, 40.85], [4.43, 7.84, 40.85], [3.69, 9.03, 38.84], [7.58, 6.66, 38.84], [6.84, 7.85, 36.83], [4.43, 7.84, 36.83], [3.75, 9.04, 34.85], [7.58, 6.67, 34.76], [6.96, 7.74, 32.63], [4.53, 7.77, 32.83], [3.47, 9.37, 31.43], [7.81, 6.38, 30.54], [6.57, 4.66, 46.41], [1.16, 2.06, 47.11], [0.54, 3.11, 44.97], [7.57, 3.11, 44.85], [6.83, 4.32, 42.84], [1.27, 1.96, 42.88], [0.54, 3.13, 40.85], [7.58, 3.12, 40.85], [6.84, 4.31, 38.84], [1.28, 1.94, 38.84], [0.54, 3.13, 36.83], [7.58, 3.12, 36.83], [6.8, 4.34, 34.86], [1.29, 1.95, 34.85], [0.46, 3.18, 32.93], [7.51, 3.12, 32.86], [6.75, 4.01, 30.72], [0.97, 2.03, 30.89], [6.57, 11.74, 46.41], [1.16, 9.15, 47.11], [0.54, 10.19, 44.97], [7.57, 10.19, 44.85], [6.83, 11.41, 42.84], [1.27, 9.04, 42.88], [0.54, 10.21, 40.85], [7.58, 10.2, 40.85], [6.84, 11.39, 38.84], [1.28, 9.02, 38.84], [0.54, 10.21, 36.83], [7.58, 10.2, 36.83], [6.84, 11.35, 34.8], [1.33, 8.99, 34.86], [0.51, 10.2, 32.95], [7.58, 10.13, 32.74], [6.9, 11.5, 30.82], [1.19, 9.3, 30.83]], "relaxed_positions_A": [[9.44, 0.0, 6.65], [2.36, 2.36, 6.8], [2.36, 14.16, 9.18], [9.44, 2.36, 9.18], [9.44, 14.16, 9.11], [2.36, 2.36, 11.5], [0.0, 0.0, 11.87], [2.36, 2.36, 14.73], [0.0, 0.0, 15.1], [0.0, 2.36, 17.41], [2.36, 0.0, 17.41], [2.36, 2.36, 17.41], [0.0, 0.0, 19.73], [2.36, 2.36, 20.1], [0.0, 0.0, 22.96], [2.36, 2.36, 23.33], [2.41, 14.16, 25.66], [0.0, 2.4, 25.68], [9.38, 0.05, 25.8], [2.61, 2.23, 27.99], [4.69, 4.83, 28.14], [9.44, 4.72, 6.65], [2.36, 7.08, 6.8], [2.36, 4.72, 9.18], [9.44, 7.08, 9.18], [9.44, 4.72, 9.11], [2.36, 7.08, 11.5], [0.0, 4.72, 11.87], [2.36, 7.08, 14.73], [0.0, 4.72, 15.1], [0.0, 7.08, 17.41], [2.36, 4.72, 17.41], [2.36, 7.08, 17.41], [0.0, 4.72, 19.73], [2.36, 7.08, 20.1], [0.0, 4.72, 22.96], [2.36, 7.08, 23.33], [2.35, 4.71, 25.61], [0.03, 7.03, 25.64], [0.03, 4.7, 25.37], [2.35, 7.05, 28.0], [4.67, 9.47, 28.15], [9.44, 9.44, 6.65], [2.36, 11.8, 6.8], [2.36, 9.44, 9.18], [9.44, 11.8, 9.18], [9.44, 9.44, 9.11], [2.36, 11.8, 11.5], [0.0, 9.44, 11.87], [2.36, 11.8, 14.73], [0.0, 9.44, 15.1], [0.0, 11.8, 17.41], [2.36, 9.44, 17.41], [2.36, 11.8, 17.41], [0.0, 9.44, 19.73], [2.36, 11.8, 20.1], [0.0, 9.44, 22.96], [2.36, 11.8, 23.33], [2.33, 9.45, 25.62], [0.01, 11.83, 25.65], [9.44, 9.44, 25.64], [2.28, 11.84, 27.91], [4.72, 13.71, 29.07], [4.72, 0.0, 6.65], [7.08, 2.36, 6.8], [7.08, 14.16, 9.18], [4.72, 2.36, 9.18], [4.72, 14.16, 9.11], [7.08, 2.36, 11.5], [4.72, 0.0, 11.87], [7.08, 2.36, 14.73], [4.72, 0.0, 15.1], [4.72, 2.36, 17.41], [7.08, 0.0, 17.41], [7.08, 2.36, 17.41], [4.72, 0.0, 19.73], [7.08, 2.36, 20.1], [4.72, 0.0, 22.96], [7.08, 2.36, 23.33], [7.04, 0.0, 25.68], [4.76, 2.33, 25.63], [4.76, 14.16, 25.35], [7.09, 2.53, 28.19], [0.1, 4.65, 28.94], [4.72, 4.72, 6.65], [7.08, 7.08, 6.8], [7.08, 4.72, 9.18], [4.72, 7.08, 9.18], [4.72, 4.72, 9.11], [7.08, 7.08, 11.5], [4.72, 4.72, 11.87], [7.08, 7.08, 14.73], [4.72, 4.72, 15.1], [4.72, 7.08, 17.41], [7.08, 4.72, 17.41], [7.08, 7.08, 17.41], [4.72, 4.72, 19.73], [7.08, 7.08, 20.1], [4.72, 4.72, 22.96], [7.08, 7.08, 23.33], [7.12, 4.73, 25.61], [4.69, 7.08, 25.57], [4.72, 4.71, 25.59], [7.06, 7.09, 27.77], [0.04, 9.4, 28.25], [4.72, 9.44, 6.65], [7.08, 11.8, 6.8], [7.08, 9.44, 9.18], [4.72, 11.8, 9.18], [4.72, 9.44, 9.11], [7.08, 11.8, 11.5], [4.72, 9.44, 11.87], [7.08, 11.8, 14.73], [4.72, 9.44, 15.1], [4.72, 11.8, 17.41], [7.08, 9.44, 17.41], [7.08, 11.8, 17.41], [4.72, 9.44, 19.73], [7.08, 11.8, 20.1], [4.72, 9.44, 22.96], [7.08, 11.8, 23.33], [7.09, 9.42, 25.59], [4.69, 11.84, 25.62], [4.7, 9.46, 25.7], [7.1, 11.67, 28.02], [-0.03, 0.08, 28.33], [0.15, 13.95, 46.65], [4.18, 11.35, 47.35], [3.56, 12.4, 45.22], [1.15, 12.39, 45.09], [0.41, 13.61, 43.09], [4.28, 11.25, 43.13], [3.56, 12.42, 41.1], [1.15, 12.4, 41.1], [0.41, 13.6, 39.09], [4.3, 11.22, 39.09], [3.56, 12.42, 37.08], [1.15, 12.4, 37.08], [0.39, 13.62, 35.12], [4.29, 11.25, 35.05], [3.63, 12.42, 32.98], [1.2, 12.42, 33.14], [0.11, 14.0, 31.72], [4.31, 11.24, 30.92], [0.15, 6.86, 46.65], [4.18, 4.27, 47.35], [3.56, 5.31, 45.22], [1.15, 5.31, 45.09], [0.41, 6.53, 43.09], [4.28, 4.17, 43.13], [3.56, 5.33, 41.1], [1.15, 5.32, 41.1], [0.41, 6.51, 39.09], [4.3, 4.14, 39.09], [3.56, 5.33, 37.08], [1.15, 5.32, 37.08], [0.42, 6.51, 35.08], [4.28, 4.12, 35.08], [3.64, 5.34, 33.06], [1.22, 5.27, 33.11], [0.11, 6.91, 31.74], [4.24, 4.34, 30.96], [3.3, 2.14, 46.65], [7.32, 13.71, 47.35], [6.71, 0.59, 45.22], [4.29, 0.59, 45.09], [3.55, 1.81, 43.09], [7.43, 13.61, 43.13], [6.71, 0.61, 41.1], [4.3, 0.6, 41.1], [3.56, 1.79, 39.09], [7.45, 13.59, 39.09], [6.71, 0.61, 37.08], [4.3, 0.6, 37.08], [3.57, 1.75, 34.99], [7.41, 13.59, 35.04], [6.67, 0.64, 33.01], [4.23, 0.65, 32.79], [3.23, 2.16, 30.92], [7.36, 13.73, 30.9], [3.3, 9.22, 46.65], [7.32, 6.63, 47.35], [6.71, 7.68, 45.22], [4.29, 7.67, 45.09], [3.55, 8.89, 43.09], [7.43, 6.53, 43.13], [6.71, 7.69, 41.1], [4.3, 7.68, 41.1], [3.56, 8.87, 39.09], [7.45, 6.5, 39.09], [6.71, 7.69, 37.08], [4.3, 7.68, 37.08], [3.61, 8.88, 35.06], [7.44, 6.5, 35.09], [6.95, 7.6, 32.94], [4.46, 7.66, 33.06], [3.35, 9.08, 31.47], [7.44, 6.42, 30.75], [6.44, 4.5, 46.65], [1.03, 1.91, 47.35], [0.41, 2.95, 45.22], [7.44, 2.95, 45.09], [6.7, 4.17, 43.09], [1.14, 1.8, 43.13], [0.41, 2.97, 41.1], [7.45, 2.96, 41.1], [6.71, 4.15, 39.09], [1.15, 1.78, 39.09], [0.41, 2.97, 37.08], [7.45, 2.96, 37.08], [6.68, 4.17, 35.09], [1.15, 1.78, 35.09], [0.32, 2.97, 33.12], [7.36, 2.99, 33.06], [6.65, 4.0, 30.93], [0.83, 1.98, 30.97], [6.44, 11.59, 46.65], [1.03, 8.99, 47.35], [0.41, 10.04, 45.22], [7.44, 10.03, 45.09], [6.7, 11.25, 43.09], [1.14, 8.89, 43.13], [0.41, 10.05, 41.1], [7.45, 10.04, 41.1], [6.71, 11.24, 39.09], [1.15, 8.86, 39.09], [0.41, 10.05, 37.08], [7.45, 10.04, 37.08], [6.7, 11.22, 35.03], [1.18, 8.86, 35.07], [0.39, 10.1, 33.11], [7.44, 10.04, 32.98], [6.74, 11.38, 31.03], [1.02, 9.03, 31.04]], "largest_force_eV_per_A": 0.048}, "notes_on_the_results": {"warnings": ["The crystals have begun to react or mix, and the values include that. These atoms have lost at least half of their shortest bonds to their own crystal, and are bonded to the other: 2 Ca of Ca₄Bi₂O (from O to As)."]}, "run_times": ["structure search with the learned potential PET-MAD and D3 (234 atoms): 347 s on 16 vCPUs (Intel Xeon).", "r²SCAN+rVV10 potentials and edges of a bulk crystal in our DFT code, 2 runs (2 to 7 atoms): 4 to 9 s each on 16 vCPUs (AMD EPYC, Intel Xeon).", "HSE06 band edges of a bulk crystal in our DFT code, 2 runs (2 to 7 atoms): 6 to 7 s each on 16 vCPUs (AMD EPYC).", "r²SCAN+rVV10 relaxation of a slab in our DFT code, 4 runs (108 to 234 atoms): 167 to 3,874 s each on 16 vCPUs (AMD EPYC, Intel Xeon).", "r²SCAN+rVV10 single point of a slab in our DFT code, 3 runs (108 to 234 atoms): 41 to 387 s each on 16 vCPUs (AMD EPYC, Intel Xeon)."]}